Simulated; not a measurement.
{"material": "Pnma SrSnO₃(010) on P-3m1 BaMg₂Bi₂(0001)", "family": "junctions of semiconductors and insulators", "design": {"substrate": "BaMg2Bi2", "film": "SrSnO3", "fit": 1}, "method": "One abrupt interface between two stoichiometric slabs in vacuum, at 0 K, with the film strained to the substrate. Indices are on the axes of each space group's standard setting. Each crystal was relaxed beforehand in r²SCAN+rVV10 in VASP. The learned potential PET-MAD ranked its faces and endings, and with D3 chose the arrangement, and but for magnetic metals and some other magnets set the film's thinning and inner displacements and each slab's far face, which DFT holds as they are. r²SCAN+rVV10 in our DFT code (PAW, 480 eV, dipole correction) relaxed up to 6 Å on each side of the interface, and the same atoms of each slab alone, for up to three pairs of endings. The values are those of the pair with the highest work of separation less the cost of its two cuts, which is the potential's. Band edges are those of the unstrained bulk crystals in HSE06, plus any spin–orbit shift, lined up by the atoms' potentials in each slab's middle, and followed to the interface along any field there. The spin–orbit shifts of BaMg₂Bi₂ are HSE06's own, on that build. They're how far the whole zone's edges move, against the mean potential, when the coupling is turned on. The spin–orbit shifts of SrSnO₃ are from r²SCAN in VASP.", "check_against_measurements": {"summary": "The valence offsets were compared with published measurements on 103 pairs, whatever face was measured, and the conduction offsets on 40, many of them derived from measured gaps. They were 0.91 and 0.93 eV off (root mean square). Half of the valence offsets were within 0.38 eV, but 19 missed by over 1 eV, and the worst by 3.9 eV. Sorted afterwards, those with a face that is said to be made neutral by a partly filled plane, or with a warning of a field, did no better than predicting no change, and those with a gap of over 6 eV were about 1.2 eV off. The work and the dipole are unchecked. About a fifth of the library was added after this comparison: most of its magnets, ordered alloys and semimetals, every crystal of over 24 atoms, and those with Pr, Nd or a noble gas.", "properties": {"valence offset": {"bar": "missed, with a mean error in a change of 0.92 eV, against a bar of 0.35 and 1.76 for predicting no change", "least_change_taken_as_resolved": "0.95 eV"}, "conduction offset": {"bar": "missed, with a mean error in a change of 0.70 eV, against a bar of 0.35 and 1.42 for predicting no change", "least_change_taken_as_resolved": "0.95 eV"}}}, "warnings": ["Nothing tests how far the two crystals would react in time, or whether this interface could be grown. Other faces, endings or oxygen contents can give very different values."], "caution": "Some of these results are doubtful; see the notes after them.", "substrate": {"formula": "BaMg2Bi2", "space_group": "P-3m1", "lattice_lengths_A": [4.86, 4.86, 8.248], "face": "(0001)", "cells_in_the_ending": 1, "outer_planes_before_relaxing": "Mg, Bi at 0.9 Å", "on_the_relaxed_bare_face": "each element's outermost atom lies at a depth of 0.0 Å for Mg, 0.6 Å for Bi and 2.9 Å for Ba", "hse06_gap_eV": 0.49, "r2scan_rvv10_gap_without_spin_orbit_coupling_eV": 1.05, "spin_orbit_coupling_included": true, "bare_ionisation_energy_eV": 3.51, "bare_electron_affinity_eV": 3.02}, "film": {"formula": "SrSnO3", "space_group": "Pnma", "lattice_lengths_A": [5.719, 8.081, 5.718], "face": "(010)", "cells_in_the_ending": 1, "outer_planes_before_relaxing": "Sn₂O₂, O₂ at 0.6 Å, Sr₂O₂ at 2.3 Å", "on_the_relaxed_bare_face": "each element's outermost atom lies at a depth of 0.0 Å for O, 0.4 Å for Sn and 2.3 Å for Sr", "note": "The lattice lengths are the unstrained crystal's, and the bare levels the strained film's.", "hse06_gap_eV": 3.57, "r2scan_rvv10_gap_without_spin_orbit_coupling_eV": 2.65, "spin_orbit_coupling_included": true, "bare_ionisation_energy_eV": 7.2, "bare_electron_affinity_eV": 3.62}, "fit": "3 cells of SrSnO₃(010) on 5 of BaMg₂Bi₂(0001), with [101] along [1-100], in 102.3 Å² and 225 atoms; the film is strained by +4.1% and +0.2% in the plane and −1.3% along its normal", "values": {"valence_offset_eV": null, "conduction_offset_eV": null, "work_of_separation_J_per_m2": 2.16, "shortest_distance_across_A": 1.98, "interface_dipole_eV": null, "alignment": null}, "standard_errors": {}, "definitions": {"valence_offset_eV": "The film's valence edge less the substrate's.", "conduction_offset_eV": "The film's conduction edge less the substrate's.", "work_of_separation_J_per_m2": "The energy to part the interface into two relaxed slabs, with the film still strained.", "shortest_distance_across_A": "The shortest distance between an atom of the substrate and one of the film.", "interface_dipole_eV": "How far joining raises the film's levels against the substrate's, from where a common vacuum level puts them."}, "search": ["the learned potential PET-MAD, with D3's dispersion, relaxed 32 placings of 2 pairs of endings, and has a work of separation of 2.17 J/m² for this one", "BaMg₂Bi₂ ends, before relaxing and in one cell of its face, in Mg, Bi at 0.9 Å", "SrSnO₃ ends, before relaxing and in one cell of its face, in Sn₂O₂, O₂ at 0.6 Å, Sr₂O₂ at 2.3 Å"], "other_endings": null, "bonding": "shortest distance across 1.98 Å (O–Mg, the film's atom first); contacts within 1.17 times their covalent radii and 0.7 Å of both atoms' shortest: O–Mg 10.8 per nm² at 1.98–2.21 Å, Sn–Bi 5.9 per nm² at 2.95–3.08 Å", "structure": {"cell_A": [[0.0, 8.419, 0.0], [-12.151, -4.209, 0.0], [0.0, 0.0, 56.0]], "symbols": "Mg Bi Ba Bi Mg Mg Bi Ba Bi Mg Mg Bi Ba Bi Mg Mg Bi Ba Bi Mg Mg Bi Ba Bi Mg Mg Bi Ba Bi Mg Mg Bi Ba Bi Mg Mg Bi Ba Bi Mg Mg Bi Ba Bi Mg Mg Bi Ba Bi Mg Mg Bi Ba Bi Mg Mg Bi Ba Bi Mg Mg Bi Ba Bi Mg Mg Bi Ba Bi Mg Mg Bi Ba Bi Mg Sr Sr O O O O Sn Sn O O Sr Sr O O O O Sn Sn O O Sr Sr O O O O Sn Sn O O Sr Sr O O O O Sn Sn O O Sr Sr O O O O Sn Sn O O Sr Sr O O O O Sn Sn O O Sr Sr O O O O Sn Sn O O Sr Sr O O O O Sn Sn O O Sr Sr O O O O Sn Sn O O Sr Sr O O O O Sn Sn O O Sr Sr O O O O Sn Sn O O Sr Sr O O O O Sn Sn O O Sr Sr O O O O Sn Sn O O Sr Sr O O O O Sn Sn O O Sr Sr O O O O Sn Sn O O", "substrate_atoms": 75, "positions_from_the_learned_potential_A": [[-7.29, 1.41, 6.85], [-9.72, 2.81, 7.4], [-9.72, 0.0, 9.7], [-7.29, 1.4, 11.91], [-9.72, 2.81, 12.84], [-7.29, 1.4, 14.85], [-9.72, 2.81, 15.78], [-9.72, -0.0, 17.97], [-7.29, 1.4, 20.15], [-9.72, 2.81, 21.09], [-7.29, 1.4, 23.1], [-9.72, 2.81, 24.03], [-9.73, -0.08, 26.28], [-7.27, 1.34, 28.24], [-9.7, 2.72, 29.15], [-2.43, 1.41, 6.85], [-4.86, 2.81, 7.4], [-4.86, 0.0, 9.7], [-2.43, 1.4, 11.91], [-4.86, 2.81, 12.84], [-2.43, 1.4, 14.85], [-4.86, 2.81, 15.78], [-4.86, -0.0, 17.97], [-2.43, 1.4, 20.15], [-4.86, 2.81, 21.09], [-2.43, 1.4, 23.1], [-4.86, 2.81, 24.03], [-4.89, -0.02, 26.18], [-2.61, 1.5, 28.25], [-5.59, 3.3, 29.8], [-4.86, 5.61, 6.85], [-7.29, -1.4, 7.4], [-7.29, 4.21, 9.7], [-4.86, 5.61, 11.91], [-7.29, -1.4, 12.84], [-4.86, 5.61, 14.85], [-7.29, -1.4, 15.78], [-7.29, 4.21, 17.97], [-4.86, 5.61, 20.15], [-7.29, -1.4, 21.09], [-4.86, 5.61, 23.1], [-7.29, -1.4, 24.03], [-7.28, 4.24, 26.33], [-4.67, 5.67, 28.27], [-6.08, -0.78, 30.07], [-9.72, -2.8, 6.85], [-0.0, 2.81, 7.4], [-12.15, -4.21, 9.7], [-9.72, -2.81, 11.91], [0.0, 2.81, 12.84], [-9.72, -2.81, 14.85], [0.0, 2.81, 15.78], [0.0, 0.0, 17.97], [-9.72, -2.81, 20.15], [0.0, 2.81, 21.09], [-9.72, -2.81, 23.1], [0.0, 2.81, 24.03], [-0.0, 0.06, 26.31], [-9.7, -2.84, 28.78], [-1.2, 3.41, 30.05], [-0.0, 5.61, 6.85], [-2.43, 7.02, 7.4], [-2.43, 4.21, 9.7], [0.0, 5.61, 11.91], [-2.43, 7.02, 12.84], [0.0, 5.61, 14.85], [-2.43, 7.02, 15.78], [-2.43, 4.21, 17.97], [0.0, 5.61, 20.15], [-2.43, 7.02, 21.09], [0.0, 5.61, 23.1], [-2.43, 7.02, 24.03], [-2.39, 4.21, 26.17], [-0.02, 5.63, 28.25], [-1.56, 7.61, 29.82], [-1.68, 3.14, 48.93], [-5.89, 3.31, 48.95], [-3.29, 1.13, 49.15], [-3.8, 5.83, 49.15], [-5.66, 0.95, 47.44], [-3.93, 3.38, 47.39], [-3.65, 1.28, 47.17], [-3.63, 5.47, 47.17], [-1.61, 1.59, 46.83], [-3.35, -0.83, 46.88], [-5.52, -0.72, 45.13], [-1.49, 7.74, 45.13], [-4.02, 1.49, 45.17], [-3.38, 5.14, 45.17], [-3.39, -0.82, 43.43], [-1.6, 1.54, 43.5], [-3.63, 5.5, 43.18], [-3.63, 1.29, 43.18], [-3.86, 3.39, 42.92], [-5.65, 1.03, 42.85], [-1.73, 3.3, 41.18], [-5.75, 3.25, 41.18], [-3.24, 1.08, 41.18], [-3.89, 5.83, 41.18], [-5.65, 1.03, 39.51], [-3.86, 3.39, 39.45], [-3.63, 1.29, 39.19], [-3.63, 5.5, 39.19], [-1.6, 1.54, 38.86], [-3.39, -0.82, 38.93], [-5.52, -0.73, 37.19], [-1.51, 7.73, 37.19], [-4.01, 1.5, 37.19], [-3.36, 5.16, 37.19], [-3.45, -0.81, 35.35], [-1.61, 1.47, 35.49], [-3.6, 5.49, 35.19], [-3.63, 1.31, 35.2], [-3.77, 3.4, 34.96], [-5.64, 1.12, 34.85], [-1.61, 3.29, 33.31], [-5.7, 3.37, 33.3], [-3.34, 1.18, 33.14], [-3.87, 5.67, 33.14], [-5.56, 0.81, 31.2], [-4.13, 3.35, 31.19], [-3.53, 1.25, 31.11], [-3.71, 5.49, 31.12], [-1.48, 1.76, 31.14], [-3.1, -0.86, 31.08], [-9.78, 3.14, 48.93], [-1.84, 7.52, 48.95], [-11.39, 1.13, 49.15], [-11.9, -2.59, 49.15], [-1.61, 5.16, 47.44], [-12.04, 3.38, 47.39], [-11.75, 1.28, 47.17], [-11.73, -2.95, 47.17], [-9.71, 1.59, 46.83], [-11.45, -0.83, 46.88], [-1.47, 3.49, 45.13], [-9.59, -0.68, 45.13], [-12.12, 1.49, 45.17], [-11.48, -3.28, 45.17], [-11.49, -0.82, 43.43], [-9.71, 1.54, 43.5], [-11.73, -2.92, 43.18], [-11.73, 1.29, 43.18], [-11.97, 3.39, 42.92], [-1.6, 5.24, 42.85], [-9.84, 3.3, 41.18], [-1.7, 7.46, 41.18], [-11.34, 1.08, 41.18], [-11.99, -2.59, 41.18], [-1.6, 5.24, 39.51], [-11.97, 3.39, 39.45], [-11.73, 1.29, 39.19], [-11.73, -2.92, 39.19], [-9.71, 1.54, 38.86], [-11.49, -0.82, 38.93], [-1.47, 3.48, 37.19], [-9.61, -0.69, 37.19], [-12.11, 1.5, 37.19], [-11.47, -3.26, 37.19], [-11.57, -0.8, 35.34], [-9.69, 1.47, 35.46], [-11.71, -2.93, 35.22], [-11.74, 1.31, 35.21], [-11.88, 3.38, 35.0], [-1.59, 5.34, 34.83], [-9.74, 3.28, 33.4], [-1.66, 7.64, 33.32], [-11.4, 1.22, 33.16], [-12.05, -2.78, 33.23], [-1.69, 4.98, 31.23], [-0.08, 7.64, 31.23], [-11.7, 1.32, 31.17], [-11.58, -2.93, 31.24], [-9.71, 1.96, 31.0], [-11.57, -0.77, 31.15], [-5.73, -1.07, 48.93], [-9.94, -0.9, 48.95], [-7.34, 5.34, 49.15], [-7.85, 1.62, 49.15], [-9.71, -3.26, 47.44], [-7.98, -0.82, 47.39], [-7.7, 5.49, 47.17], [-7.68, 1.26, 47.17], [-5.66, 5.8, 46.83], [-7.4, 3.38, 46.88], [-9.57, 3.49, 45.13], [-5.54, 3.53, 45.13], [-8.07, -2.72, 45.17], [-7.43, 0.93, 45.17], [-7.44, 3.39, 43.43], [-5.66, 5.75, 43.5], [-7.68, 1.29, 43.18], [-7.68, 5.49, 43.18], [-7.92, -0.82, 42.92], [-9.7, -3.18, 42.85], [-5.78, -0.91, 41.18], [-9.8, -0.95, 41.18], [-7.29, 5.28, 41.18], [-7.94, 1.62, 41.18], [-9.7, -3.18, 39.51], [-7.91, -0.82, 39.45], [-7.68, 5.49, 39.19], [-7.68, 1.29, 39.19], [-5.66, 5.75, 38.86], [-7.44, 3.39, 38.93], [-9.57, 3.48, 37.19], [-5.56, 3.52, 37.19], [-8.06, -2.71, 37.19], [-7.42, 0.95, 37.19], [-7.51, 3.38, 35.41], [-5.64, 5.7, 35.5], [-7.65, 1.28, 35.21], [-7.68, 5.51, 35.22], [-7.84, -0.8, 34.94], [-9.69, -3.09, 34.95], [-5.74, -0.93, 33.31], [-9.77, -0.87, 33.27], [-7.3, 5.32, 33.24], [-7.86, 1.58, 33.16], [-9.69, -3.11, 32.02], [-7.81, -0.73, 31.36], [-7.81, 5.46, 31.24], [-7.72, 1.35, 31.17], [-5.78, 6.02, 31.16], [-7.15, 3.44, 31.07]], "relaxed_positions_A": [[-7.29, 1.41, 6.85], [-9.72, 2.81, 7.4], [-9.72, 0.0, 9.7], [-7.29, 1.4, 11.91], [-9.72, 2.81, 12.84], [-7.29, 1.4, 14.85], [-9.72, 2.81, 15.78], [-9.72, 0.0, 17.97], [-7.29, 1.4, 20.15], [-9.72, 2.81, 21.09], [-7.29, 1.4, 23.1], [-9.72, 2.81, 24.03], [-9.73, -0.05, 26.23], [-7.27, 1.36, 28.25], [-9.7, 2.74, 29.17], [-2.43, 1.41, 6.85], [-4.86, 2.81, 7.4], [-4.86, 0.0, 9.7], [-2.43, 1.4, 11.91], [-4.86, 2.81, 12.84], [-2.43, 1.4, 14.85], [-4.86, 2.81, 15.78], [-4.86, 0.0, 17.97], [-2.43, 1.4, 20.15], [-4.86, 2.81, 21.09], [-2.43, 1.4, 23.1], [-4.86, 2.81, 24.03], [-4.89, -0.03, 26.15], [-2.67, 1.51, 28.24], [-5.61, 3.37, 29.83], [-4.86, 5.61, 6.85], [-7.29, -1.4, 7.4], [-7.29, 4.21, 9.7], [-4.86, 5.61, 11.91], [-7.29, -1.4, 12.84], [-4.86, 5.61, 14.85], [-7.29, -1.4, 15.78], [-7.29, 4.21, 17.97], [-4.86, 5.61, 20.15], [-7.29, -1.4, 21.09], [-4.86, 5.61, 23.1], [-7.29, -1.4, 24.03], [-7.25, 4.24, 26.28], [-4.64, 5.68, 28.26], [-6.1, -0.78, 30.05], [-9.72, -2.8, 6.85], [-0.0, 2.81, 7.4], [-12.15, -4.21, 9.7], [-9.72, -2.81, 11.91], [0.0, 2.81, 12.84], [-9.72, -2.81, 14.85], [0.0, 2.81, 15.78], [0.0, 0.0, 17.97], [-9.72, -2.81, 20.15], [0.0, 2.81, 21.09], [-9.72, -2.81, 23.1], [0.0, 2.81, 24.03], [-0.04, 0.06, 26.26], [-9.69, -2.8, 28.8], [-1.18, 3.41, 30.03], [-0.0, 5.61, 6.85], [-2.43, 7.02, 7.4], [-2.43, 4.21, 9.7], [0.0, 5.61, 11.91], [-2.43, 7.02, 12.84], [0.0, 5.61, 14.85], [-2.43, 7.02, 15.78], [-2.43, 4.21, 17.97], [0.0, 5.61, 20.15], [-2.43, 7.02, 21.09], [0.0, 5.61, 23.1], [-2.43, 7.02, 24.03], [-2.4, 4.2, 26.14], [-0.03, 5.66, 28.26], [-1.51, 7.72, 29.87], [-1.68, 3.15, 48.93], [-5.89, 3.31, 48.95], [-3.29, 1.13, 49.15], [-3.8, 5.84, 49.15], [-5.66, 0.96, 47.44], [-3.94, 3.39, 47.39], [-3.65, 1.28, 47.16], [-3.63, 5.48, 47.17], [-1.61, 1.6, 46.83], [-3.35, -0.82, 46.88], [-5.52, -0.71, 45.13], [-1.49, 7.75, 45.13], [-4.02, 1.49, 45.17], [-3.38, 5.15, 45.17], [-3.39, -0.81, 43.43], [-1.61, 1.55, 43.5], [-3.63, 5.5, 43.18], [-3.63, 1.29, 43.18], [-3.87, 3.4, 42.92], [-5.65, 1.04, 42.85], [-1.74, 3.31, 41.18], [-5.75, 3.26, 41.18], [-3.24, 1.08, 41.18], [-3.89, 5.84, 41.18], [-5.65, 1.04, 39.51], [-3.87, 3.4, 39.45], [-3.63, 1.29, 39.19], [-3.63, 5.5, 39.19], [-1.61, 1.54, 38.86], [-3.39, -0.81, 38.93], [-5.52, -0.73, 37.19], [-1.51, 7.74, 37.19], [-4.01, 1.5, 37.19], [-3.37, 5.17, 37.19], [-3.44, -0.8, 35.39], [-1.61, 1.47, 35.54], [-3.61, 5.5, 35.18], [-3.63, 1.32, 35.19], [-3.78, 3.41, 34.99], [-5.64, 1.12, 34.87], [-1.63, 3.29, 33.26], [-5.7, 3.36, 33.28], [-3.31, 1.2, 33.16], [-3.88, 5.7, 33.16], [-5.57, 0.79, 31.26], [-4.14, 3.36, 31.23], [-3.55, 1.27, 31.11], [-3.7, 5.52, 31.11], [-1.47, 1.73, 31.1], [-3.06, -0.84, 31.11], [-9.78, 3.15, 48.93], [-1.84, 7.52, 48.95], [-11.39, 1.13, 49.15], [-11.9, -2.58, 49.15], [-1.61, 5.17, 47.44], [-12.04, 3.39, 47.39], [-11.75, 1.28, 47.16], [-11.73, -2.94, 47.17], [-9.71, 1.6, 46.83], [-11.45, -0.82, 46.88], [-1.47, 3.5, 45.13], [-9.59, -0.67, 45.13], [-12.12, 1.49, 45.17], [-11.48, -3.27, 45.17], [-11.49, -0.81, 43.43], [-9.71, 1.55, 43.5], [-11.73, -2.92, 43.18], [-11.73, 1.29, 43.18], [-11.97, 3.4, 42.92], [-1.6, 5.25, 42.85], [-9.84, 3.31, 41.18], [-1.7, 7.47, 41.18], [-11.34, 1.08, 41.18], [-11.99, -2.58, 41.18], [-1.6, 5.25, 39.51], [-11.97, 3.4, 39.45], [-11.73, 1.29, 39.19], [-11.73, -2.92, 39.19], [-9.71, 1.54, 38.86], [-11.49, -0.81, 38.93], [-1.47, 3.48, 37.19], [-9.61, -0.68, 37.19], [-12.12, 1.5, 37.19], [-11.47, -3.25, 37.19], [-11.56, -0.79, 35.39], [-9.7, 1.48, 35.5], [-11.71, -2.92, 35.22], [-11.74, 1.31, 35.2], [-11.89, 3.39, 35.03], [-1.59, 5.33, 34.85], [-9.76, 3.29, 33.38], [-1.67, 7.62, 33.3], [-11.39, 1.23, 33.18], [-12.07, -2.77, 33.25], [-1.68, 4.97, 31.28], [-0.06, 7.64, 31.3], [-11.7, 1.33, 31.17], [-11.55, -2.91, 31.25], [-9.71, 1.98, 31.01], [-11.58, -0.76, 31.21], [-5.73, -1.06, 48.93], [-9.94, -0.9, 48.95], [-7.34, 5.34, 49.15], [-7.85, 1.63, 49.15], [-9.71, -3.25, 47.44], [-7.99, -0.82, 47.39], [-7.7, 5.49, 47.16], [-7.68, 1.27, 47.17], [-5.66, 5.81, 46.83], [-7.4, 3.39, 46.88], [-9.57, 3.5, 45.13], [-5.54, 3.54, 45.13], [-8.07, -2.71, 45.17], [-7.43, 0.94, 45.17], [-7.44, 3.39, 43.43], [-5.66, 5.76, 43.5], [-7.68, 1.29, 43.18], [-7.68, 5.5, 43.18], [-7.92, -0.81, 42.92], [-9.7, -3.17, 42.85], [-5.79, -0.9, 41.18], [-9.8, -0.95, 41.18], [-7.29, 5.29, 41.18], [-7.94, 1.63, 41.18], [-9.7, -3.17, 39.51], [-7.92, -0.81, 39.45], [-7.68, 5.5, 39.19], [-7.68, 1.29, 39.19], [-5.66, 5.75, 38.86], [-7.44, 3.4, 38.93], [-9.57, 3.48, 37.19], [-5.56, 3.53, 37.19], [-8.06, -2.71, 37.19], [-7.42, 0.96, 37.19], [-7.5, 3.39, 35.45], [-5.64, 5.7, 35.54], [-7.65, 1.29, 35.2], [-7.67, 5.52, 35.22], [-7.85, -0.79, 34.97], [-9.7, -3.1, 34.98], [-5.76, -0.93, 33.28], [-9.76, -0.85, 33.24], [-7.28, 5.32, 33.26], [-7.88, 1.59, 33.19], [-9.69, -3.09, 32.06], [-7.83, -0.73, 31.42], [-7.82, 5.47, 31.25], [-7.72, 1.36, 31.18], [-5.78, 6.02, 31.15], [-7.15, 3.44, 31.11]], "largest_force_eV_per_A": 0.049}, "notes_on_the_results": {"warnings": ["Alone, the slab of SrSnO₃ has states deep in its gap, as a face that isn't fully reconstructed does. Its bare levels, the dipole and the work may therefore be far from a real surface's, and so may the line-up where the crystals hardly bond.", "The joined cell has rearranged, moving an atom of Mg in BaMg₂Bi₂ by 1.5 Å, and another search could end elsewhere.", "The crystals have begun to react or mix, and the values include that. These atoms have lost at least half of their shortest bonds to their own crystal, and are bonded to the other: 1 Bi of BaMg₂Bi₂ (from Mg to Sn).", "The comparison with measurements had no search of the whole zone, and took every spin–orbit shift from r²SCAN, so it doesn't test how the edges of BaMg₂Bi₂ are found here."], "why_null": "Values of valence_offset_eV, conduction_offset_eV, interface_dipole_eV, alignment and other_endings that aren't known to be sound are left out."}, "run_times": ["structure search with the learned potential PET-MAD and D3 (225 atoms): 609 s on 16 vCPUs (AMD EPYC).", "r²SCAN+rVV10 potentials and edges of a bulk crystal in our DFT code, 2 runs (5 to 20 atoms): 4 to 15 s each on 16 vCPUs (AMD EPYC).", "HSE06 band edges of a bulk crystal in our DFT code (5 atoms): 9 s on 16 vCPUs (AMD EPYC).", "HSE06 band edges of a bulk crystal in our DFT code (20 atoms): 12 s on 60 vCPUs (AMD EPYC).", "r²SCAN+rVV10 relaxation of a slab in our DFT code, 5 runs (75 to 225 atoms): 107 to 1,222 s each on 16 vCPUs (AMD EPYC, Intel Xeon).", "r²SCAN+rVV10 single point of a slab in our DFT code, 2 runs (225 atoms): 229 to 237 s each on 60 vCPUs (AMD EPYC).", "r²SCAN+rVV10 single point of a slab in our DFT code, 3 runs (75 to 150 atoms): 65 to 130 s each on 16 vCPUs (AMD EPYC, Intel Xeon).", "HSE06 band edges of BaMg₂Bi₂, at listed points and over the zone, in our DFT code (5 atoms): 14 s on 16 vCPUs (Intel Xeon).", "HSE06 band edges of BaMg₂Bi₂ over the zone, without and with spin–orbit coupling, each started from r²SCAN, in our DFT code (5 atoms): 392 s on 16 vCPUs (Intel Xeon).", "HSE06 band edges of SrSnO₃, at listed points and over the zone, in our DFT code (20 atoms): 17 s on 16 vCPUs (AMD EPYC)."]}